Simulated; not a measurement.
{"material": "P-4m2 InGaP₂(112) [zincblende (110)] on Fm-3m SrTe(100)", "family": "junctions of semiconductors and insulators", "design": {"substrate": "SrTe", "film": "InGaP2", "fit": 1}, "method": "One abrupt interface between two stoichiometric slabs in vacuum, at 0 K, with the film strained to the substrate. Indices are on the axes of each space group's standard setting. Each crystal was relaxed beforehand in r²SCAN+rVV10 in VASP. The learned potential PET-MAD ranked its faces and endings, and with D3 chose the arrangement, and but for magnetic metals and some other magnets set the film's thinning and inner displacements and each slab's far face, which DFT holds as they are. r²SCAN+rVV10 in our DFT code (PAW, 480 eV, dipole correction) relaxed up to 6 Å on each side of the interface, and the same atoms of each slab alone, for up to three pairs of endings. The values are those of the pair with the highest work of separation less the cost of its two cuts, which is the potential's less what the bare slabs gain in DFT. Band edges are those of the unstrained bulk crystals in HSE06, plus any spin–orbit shift from r²SCAN in VASP, lined up by the atoms' potentials in each slab's middle, and followed to the interface along any field there.", "check_against_measurements": {"summary": "The valence offsets were compared with published measurements on 103 pairs, whatever face was measured, and the conduction offsets on 40, many of them derived from measured gaps. They were 0.91 and 0.93 eV off (root mean square). Half of the valence offsets were within 0.38 eV, but 19 missed by over 1 eV, and the worst by 3.9 eV. Sorted afterwards, those with a face that is said to be made neutral by a partly filled plane, or with a warning of a field, did no better than predicting no change, and those with a gap of over 6 eV were about 1.2 eV off. The work and the dipole are unchecked. About a fifth of the library was added after this comparison: most of its magnets, ordered alloys and semimetals, every crystal of over 24 atoms, and those with Pr, Nd or a noble gas.", "properties": {"valence offset": {"bar": "missed, with a mean error in a change of 0.92 eV, against a bar of 0.35 and 1.76 for predicting no change", "least_change_taken_as_resolved": "0.95 eV"}, "conduction offset": {"bar": "missed, with a mean error in a change of 0.70 eV, against a bar of 0.35 and 1.42 for predicting no change", "least_change_taken_as_resolved": "0.95 eV"}}}, "known_limit": "Our DFT code often warns that a k-mesh, which is shifted off Γ, lacks the crystal's symmetry. For 107 bulk crystals with that warning, the HSE06 gaps were within 0.1 eV of VASP's. Its effect on the slabs is untested.", "warnings": ["InGaP₂ is a small ordered cell, which stands for a crystal whose mixed atoms are usually disordered. Its gap and band edges may differ from a random one's by a few tenths of an eV.", "Nothing tests how far the two crystals would react in time, or whether this interface could be grown. Other faces, endings or oxygen contents can give very different values."], "substrate": {"formula": "SrTe", "space_group": "Fm-3m", "lattice_lengths_A": [6.679, 6.679, 6.679], "face": "(100)", "cells_in_the_ending": 1, "outer_planes_before_relaxing": "SrTe, SrTe at 3.3 Å", "on_the_relaxed_bare_face": "each element's outermost atom lies at a depth of 0.0 Å for Te and 0.1 Å for Sr", "hse06_gap_eV": 2.2, "r2scan_rvv10_gap_without_spin_orbit_coupling_eV": 2.1, "spin_orbit_coupling_included": true, "bare_ionisation_energy_eV": 4.62, "bare_electron_affinity_eV": 2.42}, "film": {"formula": "InGaP2", "space_group": "P-4m2", "lattice_lengths_A": [3.985, 3.985, 5.709], "face": "(112)", "cells_in_the_ending": 1, "outer_planes_before_relaxing": "InGaP₂, InGaP₂ at 2.1 Å", "on_the_relaxed_bare_face": "each element's outermost atom lies at a depth of 0.0 Å for P, 0.7 Å for In and 0.8 Å for Ga", "note": "The lattice lengths are the unstrained crystal's, and the bare levels the strained film's.", "hse06_gap_eV": 1.78, "r2scan_rvv10_gap_without_spin_orbit_coupling_eV": 1.39, "spin_orbit_coupling_included": true, "bare_ionisation_energy_eV": 5.55, "bare_electron_affinity_eV": 3.77}, "fit": "3 cells of InGaP₂(112) on 6 of SrTe(100), with [20-1] along [011], in 133.8 Å² and 204 atoms; the film is strained by +2.4% and −3.7% in the plane and +0.3% along its normal", "values": {"valence_offset_eV": -0.01, "conduction_offset_eV": -0.42, "work_of_separation_J_per_m2": 0.39, "shortest_distance_across_A": 2.99, "interface_dipole_eV": 0.92, "alignment": "between types I and II, as the two valence edges are nearly level"}, "standard_errors": {}, "definitions": {"valence_offset_eV": "The film's valence edge less the substrate's.", "conduction_offset_eV": "The film's conduction edge less the substrate's.", "work_of_separation_J_per_m2": "The energy to part the interface into two relaxed slabs, with the film still strained.", "shortest_distance_across_A": "The shortest distance between an atom of the substrate and one of the film.", "interface_dipole_eV": "How far joining raises the film's levels against the substrate's, from where a common vacuum level puts them."}, "search": ["the learned potential PET-MAD, with D3's dispersion, relaxed 32 placings, and has a work of separation of 0.38 J/m² for this one", "SrTe ends, before relaxing and in one cell of its face, in SrTe, SrTe at 3.3 Å", "InGaP₂ ends, before relaxing and in one cell of its face, in InGaP₂, InGaP₂ at 2.1 Å", "InGaP₂'s indices are on its ordered cell's axes, and its (112) is the (110) face of its parent zincblende"], "other_endings": [], "bonding": "shortest distance across 2.99 Å (In–Te, the film's atom first); contacts within 1.17 times their covalent radii and 0.7 Å of both atoms' shortest: In–Te 1.5 per nm² at 2.99–3.02 Å, P–Sr 3.0 per nm² at 3.16–3.41 Å, In–Sr 0.7 per nm² at 3.89 Å", "structure": {"cell_A": [[9.446, 0.0, 0.0], [0.0, 14.169, 0.0], [0.0, 0.0, 53.76]], "symbols": "Sr Te Sr Te Sr Te Sr Te Sr Te Sr Te Sr Te Sr Te Sr Te Sr Te Sr Te Sr Te Sr Te Sr Te Sr Te Sr Te Sr Te Sr Te Sr Te Sr Te Sr Te Sr Te Sr Te Sr Te Sr Te Sr Te Sr Te Sr Te Sr Te Sr Te Sr Te Sr Te Sr Te Sr Te Sr Te Sr Te P In Ga P P In Ga P P In Ga P P In Ga P P In Ga P P In Ga P P In Ga P P In Ga P P In Ga P P In Ga P P In Ga P P In Ga P P In Ga P P In Ga P P In Ga P P In Ga P P In Ga P P In Ga P P In Ga P P In Ga P P In Ga P P In Ga P P In Ga P P In Ga P P In Ga P P In Ga P P In Ga P P In Ga P P In Ga P P In Ga P P In Ga P P In Ga P P In Ga P", "substrate_atoms": 72, "positions_from_the_learned_potential_A": [[2.37, 2.36, 6.89], [0.0, 0.0, 6.76], [0.01, 0.0, 10.1], [2.36, 2.37, 10.14], [2.36, 2.36, 13.45], [0.0, 0.0, 13.45], [0.0, 0.0, 16.79], [2.36, 2.36, 16.79], [2.37, 2.36, 20.09], [9.44, 14.17, 20.17], [9.39, 14.16, 23.5], [2.37, 2.37, 23.26], [2.37, 7.09, 6.89], [0.0, 4.73, 6.76], [0.01, 4.73, 10.1], [2.36, 7.09, 10.14], [2.36, 7.08, 13.45], [0.0, 4.72, 13.45], [0.0, 4.72, 16.79], [2.36, 7.08, 16.79], [2.32, 7.06, 20.15], [9.4, 4.68, 20.08], [0.04, 4.68, 23.4], [2.25, 7.06, 23.42], [2.37, 11.81, 6.89], [0.0, 9.45, 6.76], [0.01, 9.45, 10.1], [2.36, 11.81, 10.14], [2.36, 11.81, 13.45], [0.0, 9.45, 13.45], [0.0, 9.45, 16.79], [2.36, 11.81, 16.79], [2.39, 11.81, 20.17], [0.04, 9.48, 20.11], [9.42, 9.51, 23.52], [2.49, 11.84, 23.69], [7.09, 2.36, 6.89], [4.73, 0.0, 6.76], [4.73, 0.0, 10.1], [7.09, 2.37, 10.14], [7.08, 2.36, 13.45], [4.72, 0.0, 13.45], [4.72, 0.0, 16.79], [7.08, 2.36, 16.79], [7.05, 2.35, 20.17], [4.73, 14.17, 20.15], [4.74, 0.02, 23.6], [7.02, 2.42, 23.89], [7.09, 7.09, 6.89], [4.73, 4.73, 6.76], [4.73, 4.73, 10.1], [7.09, 7.09, 10.14], [7.08, 7.08, 13.45], [4.72, 4.72, 13.45], [4.72, 4.72, 16.79], [7.08, 7.08, 16.79], [7.11, 7.11, 20.09], [4.75, 4.73, 20.14], [4.72, 4.88, 23.5], [7.16, 7.14, 23.28], [7.09, 11.81, 6.89], [4.73, 9.45, 6.76], [4.73, 9.45, 10.1], [7.09, 11.81, 10.14], [7.08, 11.81, 13.45], [4.72, 9.45, 13.45], [4.72, 9.45, 16.79], [7.08, 11.81, 16.79], [7.08, 11.78, 20.08], [4.68, 9.43, 20.07], [4.76, 9.34, 23.38], [7.06, 11.73, 23.25], [0.41, 4.05, 47.0], [9.06, 13.11, 46.32], [2.66, 10.78, 46.26], [3.58, 1.37, 46.84], [3.59, 12.33, 44.78], [9.23, 2.83, 44.83], [2.91, 0.47, 44.73], [0.58, 0.42, 44.58], [3.63, 1.69, 42.79], [2.97, 11.05, 42.68], [9.21, 13.43, 42.65], [0.57, 3.9, 42.64], [0.49, 0.51, 40.77], [2.98, 0.43, 40.69], [9.25, 2.81, 40.67], [3.76, 12.19, 40.6], [0.51, 4.04, 38.76], [9.3, 13.4, 38.68], [2.97, 11.06, 38.66], [3.78, 1.55, 38.59], [3.68, 12.29, 36.75], [9.32, 2.76, 36.67], [2.99, 0.42, 36.65], [0.66, 0.35, 36.58], [3.7, 1.64, 34.73], [3.04, 11.01, 34.66], [9.31, 13.39, 34.64], [0.68, 3.88, 34.56], [0.57, 0.45, 32.72], [3.06, 0.37, 32.65], [9.33, 2.75, 32.63], [6.99, 2.69, 32.55], [0.58, 3.94, 30.69], [9.36, 13.35, 30.67], [3.07, 10.98, 30.6], [3.86, 1.5, 30.55], [3.73, 12.2, 28.62], [9.36, 2.69, 28.57], [3.15, 0.33, 28.6], [0.79, 0.29, 28.54], [3.69, 1.37, 26.52], [6.2, 1.58, 26.71], [9.16, 12.95, 27.13], [0.72, 3.82, 26.38], [3.56, 8.78, 47.0], [2.76, 3.66, 46.32], [5.81, 1.33, 46.26], [6.73, 6.09, 46.84], [6.74, 2.89, 44.78], [2.93, 7.55, 44.83], [6.06, 5.19, 44.73], [3.73, 5.15, 44.58], [6.77, 6.41, 42.79], [6.12, 1.6, 42.68], [2.92, 3.99, 42.65], [3.72, 8.63, 42.64], [3.64, 5.23, 40.77], [6.13, 5.15, 40.69], [2.95, 7.53, 40.67], [6.91, 2.75, 40.6], [3.66, 8.76, 38.76], [3.0, 3.96, 38.68], [6.12, 1.61, 38.66], [6.93, 6.27, 38.59], [6.83, 2.84, 36.75], [3.02, 7.48, 36.67], [6.14, 5.14, 36.65], [3.8, 5.08, 36.58], [6.85, 6.37, 34.73], [6.19, 1.56, 34.66], [3.01, 3.94, 34.64], [3.82, 8.6, 34.56], [3.72, 5.17, 32.72], [6.21, 5.09, 32.65], [3.03, 7.47, 32.63], [0.7, 7.41, 32.55], [3.7, 8.66, 30.66], [3.07, 3.91, 30.66], [6.2, 1.51, 30.65], [7.01, 6.24, 30.58], [6.89, 2.81, 28.77], [3.09, 7.47, 28.46], [6.2, 5.08, 28.68], [3.85, 5.02, 28.52], [6.67, 6.08, 26.59], [9.1, 5.98, 27.05], [2.9, 3.48, 27.04], [3.97, 8.64, 26.34], [6.71, 13.5, 47.0], [5.91, 8.39, 46.32], [8.96, 6.05, 46.26], [0.43, 10.81, 46.84], [0.44, 7.61, 44.78], [6.08, 12.27, 44.83], [9.21, 9.91, 44.73], [6.88, 9.87, 44.58], [0.48, 11.13, 42.79], [9.27, 6.32, 42.68], [6.06, 8.71, 42.65], [6.87, 13.35, 42.64], [6.78, 9.96, 40.77], [9.27, 9.88, 40.69], [6.1, 12.25, 40.67], [0.61, 7.47, 40.6], [6.8, 13.48, 38.76], [6.15, 8.68, 38.68], [9.27, 6.33, 38.66], [0.63, 11.0, 38.59], [0.53, 7.56, 36.75], [6.17, 12.21, 36.67], [9.29, 9.86, 36.65], [6.95, 9.8, 36.58], [0.55, 11.09, 34.73], [9.34, 6.29, 34.66], [6.16, 8.66, 34.64], [6.97, 13.33, 34.56], [6.87, 9.89, 32.72], [9.36, 9.81, 32.65], [6.18, 12.19, 32.63], [3.85, 12.13, 32.55], [6.87, 13.39, 30.69], [6.19, 8.64, 30.68], [9.36, 6.24, 30.66], [0.73, 10.95, 30.56], [0.6, 7.51, 28.74], [6.23, 12.22, 28.5], [9.36, 9.79, 28.66], [7.03, 9.78, 28.59], [0.36, 10.79, 26.59], [2.87, 10.92, 26.61], [6.09, 8.28, 27.11], [7.06, 13.41, 26.39]], "relaxed_positions_A": [[2.37, 2.36, 6.89], [0.0, 0.0, 6.76], [0.01, 0.0, 10.1], [2.36, 2.37, 10.14], [2.36, 2.36, 13.45], [0.0, 0.0, 13.45], [0.0, 0.0, 16.79], [2.36, 2.36, 16.79], [2.38, 2.37, 20.08], [9.44, 14.18, 20.19], [9.4, 14.18, 23.48], [2.39, 2.39, 23.29], [2.37, 7.09, 6.89], [0.0, 4.73, 6.76], [0.01, 4.73, 10.1], [2.36, 7.09, 10.14], [2.36, 7.08, 13.45], [0.0, 4.72, 13.45], [0.0, 4.72, 16.79], [2.36, 7.08, 16.79], [2.33, 7.07, 20.13], [9.4, 4.68, 20.1], [0.05, 4.68, 23.39], [2.25, 7.07, 23.44], [2.37, 11.81, 6.89], [0.0, 9.45, 6.76], [0.01, 9.45, 10.1], [2.36, 11.81, 10.14], [2.36, 11.81, 13.45], [0.0, 9.45, 13.45], [0.0, 9.45, 16.79], [2.36, 11.81, 16.79], [2.39, 11.82, 20.13], [0.05, 9.48, 20.13], [9.41, 9.51, 23.51], [2.49, 11.85, 23.74], [7.09, 2.36, 6.89], [4.73, 0.0, 6.76], [4.73, 0.0, 10.1], [7.09, 2.37, 10.14], [7.08, 2.36, 13.45], [4.72, 0.0, 13.45], [4.72, 0.0, 16.79], [7.08, 2.36, 16.79], [7.05, 2.35, 20.12], [4.73, 14.17, 20.17], [4.74, 0.03, 23.58], [7.03, 2.43, 23.93], [7.09, 7.09, 6.89], [4.73, 4.73, 6.76], [4.73, 4.73, 10.1], [7.09, 7.09, 10.14], [7.08, 7.08, 13.45], [4.72, 4.72, 13.45], [4.72, 4.72, 16.79], [7.08, 7.08, 16.79], [7.11, 7.12, 20.08], [4.76, 4.73, 20.16], [4.72, 4.88, 23.48], [7.16, 7.14, 23.33], [7.09, 11.81, 6.89], [4.73, 9.45, 6.76], [4.73, 9.45, 10.1], [7.09, 11.81, 10.14], [7.08, 11.81, 13.45], [4.72, 9.45, 13.45], [4.72, 9.45, 16.79], [7.08, 11.81, 16.79], [7.08, 11.79, 20.07], [4.68, 9.43, 20.09], [4.75, 9.36, 23.37], [7.06, 11.75, 23.26], [0.41, 4.05, 47.02], [9.06, 13.1, 46.33], [2.66, 10.77, 46.27], [3.58, 1.36, 46.85], [3.59, 12.33, 44.79], [9.23, 2.82, 44.84], [2.91, 0.46, 44.75], [0.58, 0.42, 44.59], [3.62, 1.68, 42.8], [2.97, 11.04, 42.69], [9.21, 13.43, 42.67], [0.57, 3.9, 42.65], [0.49, 0.51, 40.78], [2.98, 0.43, 40.71], [9.25, 2.8, 40.69], [3.76, 12.19, 40.61], [0.51, 4.03, 38.77], [9.29, 13.4, 38.7], [2.97, 11.05, 38.68], [3.78, 1.55, 38.6], [3.67, 12.28, 36.76], [9.31, 2.76, 36.69], [2.99, 0.41, 36.67], [0.65, 0.35, 36.59], [3.7, 1.64, 34.75], [3.04, 11.01, 34.68], [9.31, 13.38, 34.66], [0.67, 3.88, 34.58], [0.57, 0.44, 32.74], [3.06, 0.36, 32.67], [9.33, 2.74, 32.65], [6.99, 2.68, 32.57], [0.57, 3.93, 30.7], [9.36, 13.35, 30.66], [3.08, 10.98, 30.61], [3.86, 1.5, 30.56], [3.73, 12.2, 28.63], [9.35, 2.7, 28.55], [3.16, 0.33, 28.61], [0.79, 0.3, 28.55], [3.67, 1.34, 26.54], [6.21, 1.57, 26.68], [9.16, 12.94, 27.15], [0.71, 3.81, 26.39], [3.56, 8.77, 47.02], [2.76, 3.66, 46.33], [5.81, 1.33, 46.27], [6.73, 6.08, 46.85], [6.74, 2.88, 44.79], [2.93, 7.55, 44.84], [6.06, 5.19, 44.75], [3.73, 5.14, 44.59], [6.77, 6.41, 42.8], [6.12, 1.6, 42.69], [2.91, 3.98, 42.67], [3.72, 8.62, 42.65], [3.63, 5.23, 40.78], [6.12, 5.15, 40.71], [2.95, 7.53, 40.69], [6.91, 2.74, 40.61], [3.65, 8.76, 38.77], [3.0, 3.95, 38.7], [6.12, 1.61, 38.68], [6.93, 6.27, 38.6], [6.82, 2.84, 36.76], [3.02, 7.48, 36.69], [6.14, 5.13, 36.67], [3.8, 5.07, 36.59], [6.84, 6.36, 34.75], [6.19, 1.56, 34.68], [3.01, 3.94, 34.66], [3.82, 8.6, 34.58], [3.72, 5.17, 32.74], [6.21, 5.09, 32.67], [3.03, 7.46, 32.65], [0.69, 7.4, 32.57], [3.68, 8.65, 30.67], [3.06, 3.9, 30.66], [6.2, 1.51, 30.65], [7.01, 6.24, 30.59], [6.88, 2.8, 28.76], [3.09, 7.47, 28.45], [6.21, 5.07, 28.69], [3.86, 5.02, 28.52], [6.66, 6.07, 26.61], [9.11, 5.99, 27.03], [2.9, 3.48, 27.03], [3.97, 8.63, 26.35], [6.7, 13.5, 47.02], [5.91, 8.38, 46.33], [8.96, 6.05, 46.27], [0.43, 10.81, 46.85], [0.44, 7.61, 44.79], [6.08, 12.27, 44.84], [9.21, 9.91, 44.75], [6.88, 9.87, 44.59], [0.47, 11.13, 42.8], [9.27, 6.32, 42.69], [6.06, 8.7, 42.67], [6.87, 13.35, 42.65], [6.78, 9.95, 40.78], [9.27, 9.87, 40.71], [6.1, 12.25, 40.69], [0.61, 7.47, 40.61], [6.8, 13.48, 38.77], [6.14, 8.68, 38.7], [9.27, 6.33, 38.68], [0.63, 10.99, 38.6], [0.53, 7.56, 36.76], [6.17, 12.2, 36.69], [9.29, 9.86, 36.67], [6.95, 9.8, 36.59], [0.55, 11.09, 34.75], [9.33, 6.28, 34.68], [6.16, 8.66, 34.66], [6.97, 13.32, 34.58], [6.86, 9.89, 32.74], [9.36, 9.81, 32.67], [6.18, 12.19, 32.65], [3.84, 12.13, 32.57], [6.86, 13.38, 30.69], [6.17, 8.63, 30.69], [9.36, 6.23, 30.67], [0.73, 10.95, 30.57], [0.61, 7.5, 28.76], [6.23, 12.2, 28.5], [9.36, 9.78, 28.68], [7.03, 9.78, 28.61], [0.35, 10.77, 26.62], [2.86, 10.92, 26.59], [6.09, 8.27, 27.12], [7.06, 13.38, 26.4]], "largest_force_eV_per_A": 0.052}, "run_times": ["structure search with the learned potential PET-MAD and D3 (204 atoms): 326 s on 16 vCPUs (AMD EPYC).", "r²SCAN+rVV10 potentials and edges of a bulk crystal in our DFT code, 2 runs (2 to 4 atoms): 5 to 7 s each on 16 vCPUs (AMD EPYC).", "HSE06 band edges of a bulk crystal in our DFT code, 2 runs (2 to 4 atoms): 7 to 8 s each on 16 vCPUs (AMD EPYC).", "r²SCAN+rVV10 relaxation of a slab in our DFT code, 3 runs (72 to 204 atoms): 63 to 547 s each on 16 vCPUs (Intel Xeon).", "r²SCAN+rVV10 single point of a slab in our DFT code, 3 runs (72 to 204 atoms): 27 to 615 s each on 16 vCPUs (AMD EPYC, Intel Xeon)."]}